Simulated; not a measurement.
{"formula": "Sr5VN5", "space_group": "Pbcm", "property": "effective masses", "method": {"name": "r²SCAN without spin–orbit coupling or phonons, as the bare bands' conductivity masses, averaged over each edge's carriers at 300 K", "program": "The DFT code and BoltzTraP2 26.3.1", "known_error": "We have no test on bands as narrow as its holes', whose masses depend strongly on the functional, and whose real carriers often hop as small polarons, while in our tests the electrons' masses of 12 semiconductors were 8% off HSE06's."}, "notes": ["A carrier's mass is the harmonic mean over directions.", "The distance to the next band is the least at one k-point, among the states within 0.1 eV of the edge.", "Coordinates of k are in the reciprocal axes of the conventional cell.", "The remaining notes are on the crystal's structure and ground state.", "The gap in r²SCAN is typically 20 to 30% too narrow, by our tests."], "structure": {"cell": {"a": 6.363, "b": 17.513, "c": 7.157}, "sites": [["Sr", "4c", 0.0497, 0.25, 0], ["Sr", "4d", 0.1906, 0.0805, 0.25], ["Sr", "4d", 0.4897, 0.7365, 0.25], ["Sr", "8e", 0.2812, 0.5716, 0.009], ["V", "4d", 0.2965, 0.4076, 0.25], ["N", "4d", 0.0342, 0.451, 0.25], ["N", "4d", 0.1362, 0.6759, 0.25], ["N", "4d", 0.4841, 0.4852, 0.25], ["N", "8e", 0.3598, 0.1511, 0.5408]], "relaxed_in": "r²SCAN", "starting_structure": "a guess, made by putting other elements into another crystal's structure, and relaxing or resizing it with learned potentials"}, "values": {"electron_mass_mₑ": 0.57, "electron_masses_by_direction_mₑ": {"along b": 0.5, "along c": 0.59, "along a": 0.66}, "electron_density_of_states_mass_mₑ": 0.56, "effective_density_of_conduction_states_at_300_K_per_cm3": 1.1e+19, "conduction_bottom_at": "Γ", "distance_to_the_next_conduction_band_eV": 0.28, "hole_mass_mₑ": 5.1, "hole_masses_by_direction_mₑ": {"along c": 3.3, "along b": 4.6, "along a": 16}, "hole_density_of_states_mass_mₑ": 4.8, "effective_density_of_valence_states_at_300_K_per_cm3": 2.6e+20, "valence_top_at": "zone-boundary point k = (0.5, 0, 0)", "distance_to_the_next_valence_band_eV": 0.0}, "ground_state": {"method": "r²SCAN", "program": "dft", "energy_above_hull_meV_per_atom": 0, "magnetic_order": "none"}, "run_times": {"this_property": ["r²SCAN single point with band energies, 6 runs (44 atoms, 12 k-points): from 19 s (bands at 22 k-points) to 2.3 min (bands at 320 k-points) on 16 vCPUs (AMD EPYC), summing to 7.4 min.", "BoltzTraP2, band interpolation and Boltzmann transport (44 atoms, 15 bands, 296 irreducible k-points): 7 s on 4 vCPUs (Intel Xeon).", "Together these used 2.0 vCPU-hours."]}}